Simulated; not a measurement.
{"formula": "Ba5ReN5", "space_group": "C2/m", "property": "magnetic ground state among collinear orders", "method": {"name": "r²SCAN+rVV10", "program": "dft", "known_error": "On insulators without a U in our tests, it told rightly whether a magnet has a net moment or is an antiferromagnet in 124 of 135, missed measured ordered moments by 0.4 μB on average, and gave an order to 9 of 22 that really have none. Its competing phases and elements may have used any of our builds. Put on one zero, their energies agreed within 0.13 meV per atom in nine of ten, but about one magnetic run in fifty ended in another state."}, "notes": ["The moments are spins alone, and a site's is that within a sphere whose radius is about 0.4 of its atom's shortest bond.", "A label such as Ba1 counts that element's sites, in the structure's order.", "The values leave out spin–orbit coupling."], "caution": "Some of these results are doubtful; see the notes after them.", "values": {"magnetic_order": "antiferromagnetic", "kind_of_order_is_decided_in_this_method": true, "net_moment_μB_per_formula_unit": 0.0, "site_moments_μB": {"Ba1": [0.02, -0.02], "Ba2": [0.01, -0.01], "Ba3": [0.01, -0.01]}, "list_of_orders": [{"order": "the ground state's order (spins opposed in all of the Ba1–Ba1 pairs at 3.80 Å)", "energy_meV_per_magnetic_atom": -42}, {"order": "spins opposed in half of the Ba4–Re pairs at 3.51 Å, all of the Ba4–Ba4 pairs at 4.60 Å, all at 4.65 Å and none at 5.60 Å", "energy_meV_per_magnetic_atom": -25}, {"order": "spins opposed in half of the Ba4–Re pairs at 3.51 Å and all of the Ba4–Ba4 pairs at 4.60 Å", "energy_meV_per_magnetic_atom": -12.9}, {"order": "parallel spins", "energy_meV_per_magnetic_atom": 0}]}, "structure": {"cell": {"a": 10.6, "b": 11.997, "c": 9.517, "beta": 110.84}, "sites": [["Ba", "4i", 0.0801, 0, 0.2148], ["Ba", "4i", 0.3341, 0, 0.0124], ["Ba", "4i", 0.3833, 0, 0.6084], ["Ba", "8j", 0.167, 0.2662, 0.7434], ["Re", "4g", 0, 0.2432, 0], ["N", "4i", 0.3455, 0, 0.3056], ["N", "8j", 0.0598, 0.3313, 0.1658], ["N", "8j", 0.1355, 0.1527, 0.9919]], "relaxed_in": "r²SCAN+rVV10", "starting_structure": "a guess, made by putting other elements into another crystal's structure, and relaxing or resizing it with learned potentials"}, "ground_state": {"method": "r²SCAN+rVV10", "program": "dft", "energy_above_hull_meV_per_atom": 0}, "notes_on_the_results": {"notes": ["By their coarse meshes of k-points, the list's energies can be several meV off.", "Spins are opposed in all of the Ba1–Ba1 pairs at 3.83 Å. Each spin is spread over several atoms or lies between them. The spin density's absolute value adds up to 1.12 μB per formula unit, and the moments within atomic spheres, without their signs, to 0.06. The state that counts as parallel spins has a net moment of 0.89 μB per formula unit.", "This is the lowest state found from 20 collinear starts. The list's distances and energies, per magnetic atom, are from rougher runs with fewer k-points, on the structure relaxed from parallel spins. With the two compared states relaxed and with the full k-points, this state lies 49 meV per magnetic atom below parallel spins. Most of the moment lies outside the spheres of the atoms that count as magnetic, so these energies aren't couplings between those atoms' spins. The list leaves out the starts that lost their opposed spins, or that were compared only on other k-points, and some higher states. The atoms that count as magnetic here are 1/5 of the Ba.", "The ground state's band edges weren't searched for again with spin–orbit coupling, so its gap with that may be too wide."]}}